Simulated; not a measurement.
{"series": "Single impacts of F at 25 eV on a free sheet of graphene, along the normal", "what_changes": "the aim", "about": "These values are gathered from the members' own records, and the series may have further members that aren't given here. A pair of members is compared in the methods that have both. The methods disagree on it if two put it in opposite orders, each by more than any stated margin, and it's otherwise too close to tell if one is within that margin. Signs are counted likewise. A percentage is null where the mean size is within the margin. Agreement between methods doesn't show that they're right.", "quantities": [{"quantity": "the share of its energy that the projectile takes away, in %", "methods_and_checks": ["Each value is from one trajectory of a neutral atom into a slab at rest, by Born–Oppenheimer dynamics in VASP in the functional that is named. It hasn't been checked against measurements. The periodic cells are small, which can change what leaves and the damage. Such cells were tested against much larger ones with Ar, on a learned potential. Where either cell lost an atom off its top, both lost as many in about 70%. The counts of broken bonds differed by 28% of their mean. Bonds are judged by distance."], "members": [{"member": "a point 0.1 Å from the highest C atom", "note": "In r²SCAN: The F is reflected, but lacks 0.81 eV along the normal to get away, and so would fall back, which wasn't followed. Nothing else leaves within 179 fs. No bond is left broken or new. Its own record lists a doubt.", "r²SCAN": 0.0}, {"member": "point 1 of an evenly scattered sequence", "note": "In r²SCAN: The F goes right through the slab, and keeps 3.30 eV (13.2% of its energy). Nothing else leaves within 185 fs. No bond is left broken or new.", "r²SCAN": 13.2}]}, {"quantity": "the greatest kinetic energy of any of the slab's atoms, in eV", "methods_and_checks": ["Each value is from one trajectory of a neutral atom into a slab at rest, by Born–Oppenheimer dynamics in VASP in the functional that is named. It hasn't been checked against measurements."], "members": [{"member": "a point 0.1 Å from the highest C atom", "note": "Its own record lists a doubt.", "r²SCAN": 16.13}, {"member": "point 1 of an evenly scattered sequence", "r²SCAN": 3.5}]}, {"quantity": "the potential energy at the step with the greatest force on the projectile, in eV", "methods_and_checks": ["Single points in VASP on structures from one r²SCAN trajectory for each member, counted from the slab at rest and the projectile far away. All the methods share those structures, and what an impact leaves is partly chance, so their agreement doesn't make a jump between members a trend. No such energy has been checked against a measurement."], "members": [{"member": "a point 0.1 Å from the highest C atom", "note": "Its own record lists a doubt.", "r²SCAN": 14.19, "r²SCAN+rVV10": 14.11, "PBEsol": 13.41, "RPBE": 14.76}, {"member": "point 1 of an evenly scattered sequence", "r²SCAN": 12.71, "r²SCAN+rVV10": 12.62, "PBEsol": 11.47, "RPBE": 12.93}], "agreement": {"margin": 0.2, "all methods": {"on_each_member's_sign": {"agree": 2, "disagree": 0}, "on_each_pair's_order": {"agree": 1, "disagree": 0}}, "r²SCAN+rVV10 against r²SCAN": {"on_each_member's_sign": {"agree": 2, "disagree": 0}, "on_each_pair's_order": {"agree": 1, "disagree": 0}, "mean_difference": -0.085, "mean_absolute_difference_as_percent_of_the_mean_size": 0.6, "mean_absolute_difference_in_changes_between_members_as_percent_of_their_mean_size": 0.7}, "PBEsol against r²SCAN": {"on_each_member's_sign": {"agree": 2, "disagree": 0}, "on_each_pair's_order": {"agree": 1, "disagree": 0}, "mean_difference": -1.01, "mean_absolute_difference_as_percent_of_the_mean_size": 7.5, "mean_absolute_difference_in_changes_between_members_as_percent_of_their_mean_size": 31.1}, "RPBE against r²SCAN": {"on_each_member's_sign": {"agree": 2, "disagree": 0}, "on_each_pair's_order": {"agree": 1, "disagree": 0}, "mean_difference": 0.395, "mean_absolute_difference_as_percent_of_the_mean_size": 2.9, "mean_absolute_difference_in_changes_between_members_as_percent_of_their_mean_size": 23.6}}}]}